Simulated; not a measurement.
{"formula": "YCd3P3", "space_group": "P6_3/mmc", "property": "Bader charges", "method": {"name": "r²SCAN, with Bader's analysis of the density", "program": "our DFT code", "known_error": "In our tests on over 100 crystals, our DFT code's and VASP's mean charges of an element differed by 0.01 e in the median, and by about 0.3 e at most, in perchlorates, where our DFT code's match a calculation with all the electrons."}, "notes": ["Sites are numbered by element in the order of the structure's list, and are given only where an element's atoms differ by 0.05 e or more.", "A Bader charge is not an oxidation state: in a salt it's usually smaller, and in an alloy it also counts how the atoms share the space.", "Our own script averages the atoms' charges, and gives any maximum of the density on a bond between two like atoms of a non-metal or metalloid to those atoms."], "values": {"mean_charges_e": {"Y": 1.9, "Cd": 0.62, "P": -1.25}, "charges_of_unlike_sites_e": {"P1": -0.9, "P2": -1.43}, "mean_basin_volumes_Å3": {"Y": 15.5, "Cd": 21.2, "P": 27.8}}, "structure": {"cell": {"a": 4.234, "c": 20.951}, "sites": [["Y", "2a", 0, 0, 0], ["Cd", "2c", "1/3", "2/3", 0.25], ["Cd", "4f", "1/3", "2/3", 0.6261], ["P", "2d", "1/3", "2/3", 0.75], ["P", "4f", "1/3", "2/3", 0.0746]], "relaxed_in": "r²SCAN", "starting_structure": "a guess, made by putting other elements into another crystal's structure, and relaxing or resizing it with learned potentials"}, "ground_state": {"method": "r²SCAN", "program": "our DFT code", "energy_above_hull_meV_per_atom": 23, "magnetic_order": "none"}, "notes_on_the_results": {"notes": ["The remaining notes are on the crystal's structure and ground state.", "At its size, the gap in r²SCAN is typically 20 to 40% too narrow, by our tests, and can be under half the real one."]}, "run_times": {"this_property": ["Our DFT code, r²SCAN single point with Bader charges (14 atoms, 162 k-points): 12 s on 4 vCPUs (AMD EPYC)."]}}